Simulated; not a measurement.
{"series": "Paramagnetic pairs with B on a site of Si in orthorhombic Si₂N₂O, at the charge -1", "what_changes": "its partner (a small v is a vacancy)", "about": "These values are gathered from the members' own records, and the series may have further members that aren't given here. A pair of members is compared in the methods that have both. The methods disagree on it if two put it in opposite orders, each by more than any stated margin, and it's otherwise too close to tell if one is within that margin. Signs are counted likewise. A percentage is null where the mean size is within the margin. Agreement between methods doesn't show that they're right.", "quantities": [{"quantity": "the principal hyperfine coupling of ¹⁴N, for the shell and along the axis where it's largest in HSE06, in MHz", "methods_and_checks": ["These are calculated by DFT in VASP, in HSE06, a dielectric-dependent PBE0, r²SCAN and PBEsol, all at HSE06's static structure, with no spin–orbit coupling. Even in the hybrids, a small isotropic part can be off by tens of per cent or more for that reason, as each record's tests on radicals show. Each cell has one k-point. For the same spin density a coupling goes as 1/S. Against measured couplings, HSE06's median error in size was 7% for nuclei other than transition-metal guests' own, which passed our check, and 39% for those, which missed it: d³ and d⁵ ions were too small, and the d⁷ and d⁸ ions of Co, Ni and Cu too large."], "members": [{"member": "Al_Si, S = 1/2", "HSE06": 107.0, "DD-PBE0": 110.0, "r²SCAN": 125.0, "PBEsol": 77.2}, {"member": "B_Si, S = 1/2", "HSE06": 116.0, "DD-PBE0": 120.0, "r²SCAN": 138.0, "PBEsol": 87.2}, {"member": "C_N, S = 1/2", "HSE06": 10.6, "DD-PBE0": 10.6, "r²SCAN": 11.9, "PBEsol": 10.8}, {"member": "F_O, S = 1/2", "note": "never the lowest charge", "HSE06": 87.5, "DD-PBE0": 87.9, "r²SCAN": 90.2, "PBEsol": 84.8}, {"member": "H_i, S = 1/2", "note": "never the lowest charge", "HSE06": 8.3, "DD-PBE0": 8.42, "r²SCAN": 10.1, "PBEsol": 8.34}, {"member": "N_O, S = 1/2", "HSE06": 106.0, "DD-PBE0": 108.0, "r²SCAN": 129.0, "PBEsol": 88.5}, {"member": "O_N, S = 1/2", "note": "never the lowest charge", "HSE06": 55.9, "DD-PBE0": 55.6, "r²SCAN": 60.4, "PBEsol": 56.0}, {"member": "P_Si, S = 1/2", "note": "never the lowest charge", "HSE06": 93.5, "DD-PBE0": 94.0, "r²SCAN": 96.4, "PBEsol": 91.6}, {"member": "v_N, S = 1/2", "note": "never the lowest charge", "HSE06": 31.6, "DD-PBE0": 32.2, "r²SCAN": 31.6, "PBEsol": 29.5}], "agreement": {"margin": 1.0, "all methods": {"on_each_member's_sign": {"agree": 9, "disagree": 0}, "on_each_pair's_order": {"agree": 30, "disagree": 6}}, "DD-PBE0 against HSE06": {"on_each_member's_sign": {"agree": 9, "disagree": 0}, "on_each_pair's_order": {"agree": 35, "disagree": 0, "too_close_to_tell": 1}, "mean_difference": 1.15, "mean_absolute_difference_as_percent_of_the_mean_size": 1.8, "mean_absolute_difference_in_changes_between_members_as_percent_of_their_mean_size": 3.3}, "r²SCAN against HSE06": {"on_each_member's_sign": {"agree": 9, "disagree": 0}, "on_each_pair's_order": {"agree": 35, "disagree": 0, "too_close_to_tell": 1}, "mean_difference": 8.47, "mean_absolute_difference_as_percent_of_the_mean_size": 12.4, "mean_absolute_difference_in_changes_between_members_as_percent_of_their_mean_size": 20.8}, "PBEsol against HSE06": {"on_each_member's_sign": {"agree": 9, "disagree": 0}, "on_each_pair's_order": {"agree": 30, "disagree": 5, "too_close_to_tell": 1}, "mean_difference": -9.16, "mean_absolute_difference_as_percent_of_the_mean_size": 13.5, "mean_absolute_difference_in_changes_between_members_as_percent_of_their_mean_size": 26.8}}}, {"quantity": "the principal hyperfine coupling of ¹⁷O, for the shell and along the axis where it's largest in HSE06, in MHz", "methods_and_checks": ["These are calculated by DFT in VASP, in HSE06, a dielectric-dependent PBE0, r²SCAN and PBEsol, all at HSE06's static structure, with no spin–orbit coupling. Even in the hybrids, a small isotropic part can be off by tens of per cent or more for that reason, as each record's tests on radicals show. Each cell has one k-point. For the same spin density a coupling goes as 1/S. Against measured couplings, HSE06's median error in size was 7% for nuclei other than transition-metal guests' own, which passed our check, and 39% for those, which missed it: d³ and d⁵ ions were too small, and the d⁷ and d⁸ ions of Co, Ni and Cu too large."], "members": [{"member": "Al_Si, S = 1/2", "HSE06": -38.3, "DD-PBE0": -38.4, "r²SCAN": -40.9, "PBEsol": -36.7}, {"member": "B_Si, S = 1/2", "HSE06": -32.0, "DD-PBE0": -31.8, "r²SCAN": -34.6, "PBEsol": -31.7}, {"member": "C_N, S = 1/2", "HSE06": -27.0, "DD-PBE0": -26.9, "r²SCAN": -29.4, "PBEsol": -27.6}, {"member": "F_O, S = 1/2", "note": "never the lowest charge", "HSE06": -13.2, "DD-PBE0": -12.5, "r²SCAN": -15.0, "PBEsol": -16.7}, {"member": "H_i, S = 1/2", "note": "never the lowest charge", "HSE06": -36.1, "DD-PBE0": -36.5, "r²SCAN": -43.3, "PBEsol": -36.0}, {"member": "N_O, S = 1/2", "HSE06": -3.78, "DD-PBE0": -3.48, "r²SCAN": -4.77, "PBEsol": -5.7}, {"member": "O_N, S = 1/2", "note": "never the lowest charge", "HSE06": -68.0, "DD-PBE0": -68.4, "r²SCAN": -73.4, "PBEsol": -68.5}, {"member": "P_Si, S = 1/2", "note": "never the lowest charge", "HSE06": -157.0, "DD-PBE0": -158.0, "r²SCAN": -160.0, "PBEsol": -152.0}, {"member": "v_N, S = 1/2", "note": "never the lowest charge", "HSE06": -63.8, "DD-PBE0": -64.1, "r²SCAN": -69.7, "PBEsol": -62.1}], "agreement": {"margin": 1.0, "all methods": {"on_each_member's_sign": {"agree": 9, "disagree": 0}, "on_each_pair's_order": {"agree": 35, "disagree": 1}}, "DD-PBE0 against HSE06": {"on_each_member's_sign": {"agree": 9, "disagree": 0}, "on_each_pair's_order": {"agree": 36, "disagree": 0}, "mean_difference": -0.1, "mean_absolute_difference_as_percent_of_the_mean_size": 0.8, "mean_absolute_difference_in_changes_between_members_as_percent_of_their_mean_size": 1.2}, "r²SCAN against HSE06": {"on_each_member's_sign": {"agree": 9, "disagree": 0}, "on_each_pair's_order": {"agree": 35, "disagree": 1}, "mean_difference": -3.54, "mean_absolute_difference_as_percent_of_the_mean_size": 7.3, "mean_absolute_difference_in_changes_between_members_as_percent_of_their_mean_size": 5.1}, "PBEsol against HSE06": {"on_each_member's_sign": {"agree": 9, "disagree": 0}, "on_each_pair's_order": {"agree": 35, "disagree": 0, "too_close_to_tell": 1}, "mean_difference": 0.242, "mean_absolute_difference_as_percent_of_the_mean_size": 3.5, "mean_absolute_difference_in_changes_between_members_as_percent_of_their_mean_size": 5.8}}}, {"quantity": "the principal hyperfine coupling of ²⁹Si, for the shell and along the axis where it's largest in HSE06, in MHz", "methods_and_checks": ["These are calculated by DFT in VASP, in HSE06, a dielectric-dependent PBE0, r²SCAN and PBEsol, all at HSE06's static structure, with no spin–orbit coupling. Even in the hybrids, a small isotropic part can be off by tens of per cent or more for that reason, as each record's tests on radicals show. Each cell has one k-point. For the same spin density a coupling goes as 1/S. Against measured couplings, HSE06's median error in size was 7% for nuclei other than transition-metal guests' own, which passed our check, and 39% for those, which missed it: d³ and d⁵ ions were too small, and the d⁷ and d⁸ ions of Co, Ni and Cu too large."], "members": [{"member": "Al_Si, S = 1/2", "HSE06": 31.5, "DD-PBE0": 32.9, "r²SCAN": 31.3, "PBEsol": 23.8}, {"member": "B_Si, S = 1/2", "HSE06": 34.2, "DD-PBE0": 35.9, "r²SCAN": 34.5, "PBEsol": 26.8}, {"member": "C_N, S = 1/2", "HSE06": 45.4, "DD-PBE0": 47.0, "r²SCAN": 46.1, "PBEsol": 38.4}, {"member": "F_O, S = 1/2", "note": "never the lowest charge", "HSE06": -1106.0, "DD-PBE0": -1117.0, "r²SCAN": -1111.0, "PBEsol": -1034.0}, {"member": "H_i, S = 1/2", "note": "never the lowest charge", "HSE06": -3.14, "DD-PBE0": -3.14, "r²SCAN": -3.72, "PBEsol": -3.14}, {"member": "N_O, S = 1/2", "HSE06": 40.1, "DD-PBE0": 41.8, "r²SCAN": 40.9, "PBEsol": 33.0}, {"member": "O_N, S = 1/2", "note": "never the lowest charge", "HSE06": -192.0, "DD-PBE0": -187.0, "r²SCAN": -201.0, "PBEsol": -207.0}, {"member": "P_Si, S = 1/2", "note": "never the lowest charge", "HSE06": -68.0, "DD-PBE0": -65.9, "r²SCAN": -71.5, "PBEsol": -76.8}, {"member": "v_N, S = 1/2", "note": "never the lowest charge", "HSE06": -514.0, "DD-PBE0": -520.0, "r²SCAN": -502.0, "PBEsol": -490.0}], "agreement": {"margin": 1.0, "all methods": {"on_each_member's_sign": {"agree": 9, "disagree": 0}, "on_each_pair's_order": {"agree": 36, "disagree": 0}}, "DD-PBE0 against HSE06": {"on_each_member's_sign": {"agree": 9, "disagree": 0}, "on_each_pair's_order": {"agree": 36, "disagree": 0}, "mean_difference": -0.389, "mean_absolute_difference_as_percent_of_the_mean_size": 1.5, "mean_absolute_difference_in_changes_between_members_as_percent_of_their_mean_size": 1.3}, "r²SCAN against HSE06": {"on_each_member's_sign": {"agree": 9, "disagree": 0}, "on_each_pair's_order": {"agree": 36, "disagree": 0}, "mean_difference": -0.498, "mean_absolute_difference_as_percent_of_the_mean_size": 1.6, "mean_absolute_difference_in_changes_between_members_as_percent_of_their_mean_size": 1.6}, "PBEsol against HSE06": {"on_each_member's_sign": {"agree": 9, "disagree": 0}, "on_each_pair's_order": {"agree": 36, "disagree": 0}, "mean_difference": 4.78, "mean_absolute_difference_as_percent_of_the_mean_size": 7.3, "mean_absolute_difference_in_changes_between_members_as_percent_of_their_mean_size": 6.8}}}]}